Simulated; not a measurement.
{"subject": "Diffusion of Y along the coincidence interface of Rh(111) with Ti-terminated TiN(111)", "series": ["Solutes and the host's own atoms diffusing along the coincidence interface of Rh(111) with Ti-terminated TiN(111), in which the moving element changes", "Diffusion of Y along interfaces of Rh (fcc), in which the liner or cap changes"], "method": "Plane-wave PAW r²SCAN, at a cutoff of 510 eV, with no spin–orbit coupling, zero-point energy, tunnelling or entropy. The periodic cell has 187 sites and one defect, 10.7 Å from its images. Its size is fixed, as are the atoms at its second interface, 13.2 Å away through the Rh and 9.4 Å on the other side. The perfect crystal's cell has 108 sites, and meshes that are about as dense. A learned potential proposed the defect's forms and the hops between them, some of several atoms at once, from 4.5 Å into the Rh, where heights are negative, to 1.0 Å beyond the interface. The guest wasn't tried on the sites of the TiN or inside that, where it may lie lower. An optimiser of ours then relaxed on r²SCAN's forces the forms that might be lowest, and the forms and saddles of the lowest routes, aiming at 0.03 eV/Å, on 4 k-points and with a Gaussian smearing of 0.25 eV. Those runs had no spin. It passed by those of the host's hops that the potential, corrected by the case's DFT results, put about 0.3 eV or more under their route's top. Hops in which atoms pass from site to site in a ring round the cell were left out. Each relaxed hop was traced from end to end, in steps that move no atom by more than about 1 Å, so a short one may have no points but its ends and its top. No frequencies were calculated. Each energy is a single point on 25 k-points, with a search for lower electronic states, extrapolated from a smearing of 0.15 eV. There the program solves a few k-points and interpolates to the rest, and the search's trials take a coarser mesh. The other methods are such single points on r²SCAN's deciding structures, on 25 k-points, scaled to their own volume of Rh: PBEsol (480 eV, lengths × 0.9943) and RPBE (480 eV, lengths × 1.0142). Lengths, charges and moments are r²SCAN's. A route is a chain of hops that carries Y on without end, at least partly along the named direction, and its migration barrier is its highest point over that defect's lowest form. A guest and its vacancy or extra atom travel together, within about half the cell's width, so routes on which they part are left out. Each activation energy counts from the lowest state in its own cell, so where the interface binds the mover it can have a higher one than the crystal and still carry more. An activation energy adds the cost of forming that defect from the lowest state of Y in the same cell, with the host's atoms taken from or given to the perfect crystal.", "known_errors": "In random cases without a gap, a second search, twice as hard and on another potential, changed the easiest direction's value by 0.03 eV on average (2% of the mean value), and by over 0.1 eV in 4 of 32, and the other direction's by 0.02 eV on average (1% of the mean value), and by over 0.1 eV in 3 of 32. In tests, mostly of metals' grain boundaries, a new search in a cell of about twice the area changed the easiest direction's value by 0.15 eV on average (8% of the mean value), and by over 0.1 eV in 7 of 12, and the other direction's by 0.13 eV on average (6% of the mean value), and by over 0.1 eV in 3 of 11. One ordered boundary or interface at 0 K isn't a real one, which is more disordered and has many routes.", "lab_check": "This sort missed its lab check, of activation energies along wires' interfaces. Differences between liners or caps were off by 0.39 eV, or 128% of their measured size. Real liners and caps are often amorphous, and ours are crystals.", "clean_interface": {"method": "r²SCAN", "surface_cells_of_wire_and_partner": [16, 13], "angle_between_their_shortest_lattice_vectors_deg": 13.9, "wire_strain_percent": 0, "partner_principal_strains_percent": [-0.4, -0.4], "wire_thickness_A": 13.2, "partner_thickness_A": 9.4, "wire_atoms_in_a_full_layer": 16, "wire_atoms_added_at_the_interface": 0, "wires_outer_layers": [{"atoms": 16, "spacing_from_the_partners_first_layer_A": 2.15}], "pairs_across_the_interface": {"Rh-N": {"shortest_A": 3.32}, "Rh-Ti": {"shortest_A": 2.34, "within_3.62_A": {"pairs_per_nm2": 54.0, "mean_A": 2.91}}}, "work_of_separation_J_m2": 5.56, "work_of_parting_one_layer_within_the_wire_J_m2": 3.4, "found_by": "learned potentials' searches over translations and the number of the wire's atoms, with the lowest forms relaxed in r²SCAN. The orientation and termination were chosen, and the interface was kept sharp."}, "in_the_perfect_crystal": [{"defect": "Y on a site", "searched": {"PET-MAD": {"starts": 5, "forms": 1}, "r²SCAN": {"forms": 1}}, "forms": [{"form": "A", "Y": {"neighbours_A": {"Rh": [2.76, 2.76, 2.76, 2.76, 2.76, 2.76, 2.76, 2.76, 2.76, 2.76, 2.76, 2.76]}, "next_atom_beyond_those_A": 3.78, "Voronoi_volume_A3": 14.8, "from_the_nearest_Rh_site_A": 0.0, "Bader_charge_e": 1.58}, "over_the_lowest_form_eV": {"r²SCAN": 0.0}}], "lowest_form_over_the_lowest_state_of_Y_here_eV": {"r²SCAN": 0.0, "PBEsol": 0.0, "RPBE": 0.0}}, {"defect": "Y in place of Rh, with one Rh vacancy", "searched": {"PET-MAD": {"starts": 20, "forms": 4, "paths": 8}, "r²SCAN": {"forms": 2, "paths": 2}}, "forms": [{"form": "A", "Y": {"neighbours_A": {"Rh": [2.67, 2.67, 2.67, 2.67, 2.77, 2.77, 2.89, 2.89, 2.89, 2.89, 3.01]}, "next_atom_beyond_those_A": 3.52, "Voronoi_volume_A3": 16.8, "from_the_nearest_Rh_site_A": 0.33, "Bader_charge_e": 1.62}, "emptiest_Rh_site_before_it_was_emptied": {"neighbours_A": {"Rh": [2.69, 2.69, 2.69, 2.69, 2.69, 2.69, 2.69, 2.69, 2.69, 2.69, 2.69, 2.69]}, "next_atom_beyond_those_A": 3.8, "Voronoi_volume_A3": 13.7}, "nearest_atom_to_that_site_now_A": 2.36, "Y_to_that_A": 2.36, "over_the_lowest_form_eV": {"r²SCAN": 0.0}}, {"form": "B", "Y": {"neighbours_A": {"Rh": [2.75, 2.75, 2.75, 2.76, 2.76, 2.76, 2.76, 2.77, 2.77, 2.77, 2.78, 2.78]}, "next_atom_beyond_those_A": 3.77, "Voronoi_volume_A3": 14.9, "from_the_nearest_Rh_site_A": 0.02, "Bader_charge_e": 1.59}, "emptiest_Rh_site_before_it_was_emptied": {"neighbours_A": {"Rh": [2.69, 2.69, 2.69, 2.69, 2.69, 2.69, 2.69, 2.69, 2.69, 2.69, 2.69, 2.69]}, "next_atom_beyond_those_A": 3.8, "Voronoi_volume_A3": 13.7}, "nearest_atom_to_that_site_now_A": 2.59, "Y_to_that_A": 4.64, "over_the_lowest_form_eV": {"r²SCAN": 0.48}}], "lowest_form_over_the_lowest_state_of_Y_here_eV": {"r²SCAN": 1.33, "PBEsol": 1.53, "RPBE": 1.24}, "main_hops": [{"hop": 1, "between_forms": ["A", "A"], "atoms_that_move_A": [["Y", 2.03]], "Y_at_the_top": {"neighbours_A": {"Rh": [2.54, 2.54, 2.54, 2.54]}, "next_atom_beyond_those_A": 3.0, "Voronoi_volume_A3": 18.3, "Bader_charge_e": 1.64}, "top_over_its_two_ends_eV": {"r²SCAN": [0.45, 0.45]}, "top_over_the_lowest_form_eV": {"r²SCAN": 0.45}}, {"hop": 2, "between_forms": ["A", "B"], "atoms_that_move_A": [["Rh", 2.55]], "Rh_at_the_top": {"neighbours_A": {"Rh": [2.45, 2.47, 2.48, 2.48]}, "next_atom_beyond_those_A": 2.87, "Voronoi_volume_A3": 17.2, "Bader_charge_e": -0.01}, "top_over_its_two_ends_eV": {"r²SCAN": [1.8, 1.32]}, "top_over_the_lowest_form_eV": {"r²SCAN": 1.8}}], "lowest_route_in_any_direction": {"hops_in_a_repeat": 7, "repeat_A": 2.69, "highest_hop": 2, "migration_barrier_eV": {"r²SCAN": 1.8, "PBEsol": 1.94, "RPBE": 1.66}}}, {"defect": "Y as an interstitial, or on a site beside an interstitial Rh atom", "not_calculated": "The learned potential put this defect's forms, and any routes that it found, over 1 eV above another's."}], "at_the_interface": [{"defect": "Y on a site", "searched": {"PET-MAD": {"starts": 28, "forms": 12}, "r²SCAN": {"forms": 5}}, "forms": [{"form": "A", "Y": {"height_A": -3.2, "neighbours_A": {"Rh": [2.74, 2.75, 2.75, 2.77, 2.77, 2.77, 2.79, 2.8, 2.82, 2.83, 2.84, 2.85]}, "next_atom_beyond_those_A": 3.64, "Voronoi_volume_A3": 15.3, "from_the_nearest_Rh_site_A": 0.12, "Bader_charge_e": 1.6}, "over_the_lowest_form_eV": {"r²SCAN": 0.0}}, {"form": "B", "Y": {"height_A": -3.2, "neighbours_A": {"Rh": [2.74, 2.74, 2.75, 2.76, 2.76, 2.77, 2.77, 2.8, 2.81, 2.82, 2.83, 2.84]}, "next_atom_beyond_those_A": 3.69, "Voronoi_volume_A3": 15.2, "from_the_nearest_Rh_site_A": 0.12, "Bader_charge_e": 1.59}, "over_the_lowest_form_eV": {"r²SCAN": 0.01}}, {"form": "C", "Y": {"height_A": -3.21, "neighbours_A": {"Rh": [2.74, 2.76, 2.76, 2.76, 2.79, 2.79, 2.79, 2.8, 2.82, 2.83, 2.84, 2.84]}, "next_atom_beyond_those_A": 3.71, "Voronoi_volume_A3": 15.4, "from_the_nearest_Rh_site_A": 0.1, "Bader_charge_e": 1.6}, "over_the_lowest_form_eV": {"r²SCAN": 0.03}}], "lowest_form_over_the_lowest_state_of_Y_here_eV": {"r²SCAN": 0.0, "PBEsol": 0.0, "RPBE": 0.0}}, {"defect": "Y in place of Rh, with one Rh vacancy", "searched": {"PET-MAD": {"starts": 292, "forms": 245, "paths": 442}, "r²SCAN": {"forms": 30, "paths": 23, "further_tops_looked_at": 12}}, "forms": [{"form": "A", "Y": {"height_A": -2.92, "neighbours_A": {"Rh": [2.68, 2.68, 2.69, 2.75, 2.8, 2.8, 2.88, 2.92, 2.98, 2.99, 3.08]}, "next_atom_beyond_those_A": 3.42, "Voronoi_volume_A3": 17.4, "from_the_nearest_Rh_site_A": 0.49, "Bader_charge_e": 1.64}, "emptiest_Rh_site_before_it_was_emptied": {"height_A": -1.18, "neighbours_A": {"Ti": [2.34], "Rh": [2.65, 2.65, 2.65, 2.66, 2.68, 2.69, 2.7, 2.71, 2.73]}, "next_atom_beyond_those_A": 3.4, "Voronoi_volume_A3": 14.0}, "nearest_atom_to_that_site_now_A": 2.15, "Y_to_that_A": 2.16, "over_the_lowest_form_eV": {"r²SCAN": 0.0}}, {"form": "B", "Y": {"height_A": -3.23, "neighbours_A": {"Rh": [2.71, 2.71, 2.72, 2.72, 2.81, 2.82, 2.89, 2.9, 2.95, 3.0, 3.04]}, "next_atom_beyond_those_A": 3.44, "Voronoi_volume_A3": 17.6, "from_the_nearest_Rh_site_A": 0.37, "Bader_charge_e": 1.64}, "emptiest_Rh_site_before_it_was_emptied": {"height_A": -3.35, "neighbours_A": {"Rh": [2.65, 2.65, 2.66, 2.68, 2.68, 2.68, 2.69, 2.7, 2.71, 2.71, 2.76, 2.79]}, "next_atom_beyond_those_A": 3.76, "Voronoi_volume_A3": 13.9}, "nearest_atom_to_that_site_now_A": 2.29, "Y_to_that_A": 2.29, "over_the_lowest_form_eV": {"r²SCAN": 0.07}}, {"form": "C", "Y": {"height_A": -2.98, "neighbours_A": {"Rh": [2.65, 2.67, 2.68, 2.77, 2.77, 2.82, 2.88, 2.92, 2.92, 2.97, 3.04]}, "next_atom_beyond_those_A": 3.35, "Voronoi_volume_A3": 17.0, "from_the_nearest_Rh_site_A": 0.37, "Bader_charge_e": 1.63}, "emptiest_Rh_site_before_it_was_emptied": {"height_A": -1.18, "neighbours_A": {"Ti": [2.34], "Rh": [2.65, 2.65, 2.65, 2.66, 2.68, 2.69, 2.7, 2.71, 2.73]}, "next_atom_beyond_those_A": 3.4, "Voronoi_volume_A3": 14.0}, "nearest_atom_to_that_site_now_A": 2.16, "Y_to_that_A": 2.36, "over_the_lowest_form_eV": {"r²SCAN": 0.09}}, {"form": "D", "Y": {"height_A": -3.22, "neighbours_A": {"Rh": [2.69, 2.71, 2.71, 2.72, 2.84, 2.86, 2.86, 2.89, 2.94, 2.95, 3.08]}, "next_atom_beyond_those_A": 3.5, "Voronoi_volume_A3": 17.6, "from_the_nearest_Rh_site_A": 0.37, "Bader_charge_e": 1.64}, "emptiest_Rh_site_before_it_was_emptied": {"height_A": -3.31, "neighbours_A": {"Rh": [2.66, 2.67, 2.69, 2.69, 2.69, 2.69, 2.7, 2.72, 2.73, 2.73, 2.76, 2.77]}, "next_atom_beyond_those_A": 3.78, "Voronoi_volume_A3": 14.0}, "nearest_atom_to_that_site_now_A": 2.34, "Y_to_that_A": 2.34, "over_the_lowest_form_eV": {"r²SCAN": 0.29}}, {"form": "E", "Y": {"height_A": -3.24, "neighbours_A": {"Rh": [2.68, 2.68, 2.72, 2.74, 2.82, 2.83, 2.93, 2.93, 2.94, 2.96, 3.0]}, "next_atom_beyond_those_A": 3.54, "Voronoi_volume_A3": 17.6, "from_the_nearest_Rh_site_A": 0.37, "Bader_charge_e": 1.64}, "emptiest_Rh_site_before_it_was_emptied": {"height_A": -3.31, "neighbours_A": {"Rh": [2.66, 2.67, 2.69, 2.69, 2.69, 2.69, 2.7, 2.72, 2.73, 2.73, 2.76, 2.77]}, "next_atom_beyond_those_A": 3.78, "Voronoi_volume_A3": 14.0}, "nearest_atom_to_that_site_now_A": 2.33, "Y_to_that_A": 2.33, "over_the_lowest_form_eV": {"r²SCAN": 0.37}}, {"form": "F", "Y": {"height_A": -3.23, "neighbours_A": {"Rh": [2.67, 2.68, 2.71, 2.74, 2.81, 2.82, 2.87, 2.91, 2.93, 2.96, 3.0]}, "next_atom_beyond_those_A": 3.49, "Voronoi_volume_A3": 17.4, "from_the_nearest_Rh_site_A": 0.31, "Bader_charge_e": 1.63}, "emptiest_Rh_site_before_it_was_emptied": {"height_A": -3.31, "neighbours_A": {"Rh": [2.66, 2.67, 2.67, 2.68, 2.69, 2.69, 2.69, 2.7, 2.72, 2.73, 2.77, 2.79]}, "next_atom_beyond_those_A": 3.75, "Voronoi_volume_A3": 14.0}, "nearest_atom_to_that_site_now_A": 2.42, "Y_to_that_A": 2.42, "over_the_lowest_form_eV": {"r²SCAN": 0.41}}, {"form": "G", "Y": {"height_A": -3.2, "neighbours_A": {"Rh": [2.74, 2.76, 2.77, 2.77, 2.78, 2.8, 2.8, 2.8, 2.82, 2.83, 2.84, 2.84]}, "next_atom_beyond_those_A": 3.7, "Voronoi_volume_A3": 15.4, "from_the_nearest_Rh_site_A": 0.11, "Bader_charge_e": 1.6}, "emptiest_Rh_site_before_it_was_emptied": {"height_A": -3.34, "neighbours_A": {"Rh": [2.66, 2.67, 2.67, 2.68, 2.69, 2.69, 2.69, 2.7, 2.71, 2.72, 2.73, 2.74]}, "next_atom_beyond_those_A": 3.73, "Voronoi_volume_A3": 13.9}, "nearest_atom_to_that_site_now_A": 2.48, "Y_to_that_A": 4.73, "over_the_lowest_form_eV": {"r²SCAN": 0.65}}], "lowest_form_over_the_lowest_state_of_Y_here_eV": {"r²SCAN": 0.94, "PBEsol": 1.01, "RPBE": 0.89}, "main_hops": [{"hop": 1, "between_forms": ["D", "E"], "atoms_that_move_A": [["Y", 1.98]], "Y_at_the_top": {"height_A": -3.24, "neighbours_A": {"Rh": [2.57, 2.57, 2.59, 2.61]}, "next_atom_beyond_those_A": 3.02, "Voronoi_volume_A3": 18.9, "Bader_charge_e": 1.65}, "top_over_its_two_ends_eV": {"r²SCAN": [0.36, 0.28]}, "top_over_the_lowest_form_eV": {"r²SCAN": 0.65}}, {"hop": 2, "between_forms": ["E", "one that isn't listed"], "atoms_that_move_A": [["Rh", 2.56]], "Rh_at_the_top": {"height_A": -3.33, "neighbours_A": {"Rh": [2.48, 2.5, 2.51, 2.59]}, "next_atom_beyond_those_A": 2.89, "Voronoi_volume_A3": 17.6, "Bader_charge_e": -0.06}, "top_over_the_lowest_form_eV": {"r²SCAN": 1.83}}, {"hop": 3, "between_forms": ["one that isn't listed", "one that isn't listed"], "atoms_that_move_A": [["Rh", 2.57]], "Rh_at_the_top": {"height_A": -3.37, "neighbours_A": {"Rh": [2.45, 2.48, 2.5, 2.57]}, "next_atom_beyond_those_A": 2.87, "Voronoi_volume_A3": 17.5, "Bader_charge_e": -0.06}, "top_over_the_lowest_form_eV": {"r²SCAN": 1.86}}, {"hop": 4, "between_forms": ["D", "one that isn't listed"], "atoms_that_move_A": [["Rh", 2.66]], "Rh_at_the_top": {"height_A": -3.38, "neighbours_A": {"Rh": [2.45, 2.48, 2.48, 2.6, 2.8, 2.83, 2.89, 2.92], "Y": [3.16]}, "next_atom_beyond_those_A": 3.52, "Voronoi_volume_A3": 17.1, "Bader_charge_e": -0.07}, "top_over_the_lowest_form_eV": {"r²SCAN": 1.87}}, {"hop": 5, "between_forms": ["F", "G"], "atoms_that_move_A": [["Rh", 2.58]], "Rh_at_the_top": {"height_A": -3.28, "neighbours_A": {"Rh": [2.44, 2.49, 2.55, 2.57]}, "next_atom_beyond_those_A": 2.84, "Voronoi_volume_A3": 17.5, "Bader_charge_e": -0.05}, "top_over_its_two_ends_eV": {"r²SCAN": [1.48, 1.23]}, "top_over_the_lowest_form_eV": {"r²SCAN": 1.88}}], "lowest_route_along_[-101]": {"hops_in_a_repeat": 46, "repeat_A": {"[-101]": 10.75, "[1-21]": 0.0}, "highest_hop": 5, "migration_barrier_eV": {"r²SCAN": 1.88, "PBEsol": 2.13, "RPBE": 1.71}}, "lowest_route_along_[1-21]": {"hops_in_a_repeat": 46, "repeat_A": {"[-101]": 5.37, "[1-21]": 9.31}, "highest_hop": 5, "migration_barrier_eV": {"r²SCAN": 1.88, "PBEsol": 2.13, "RPBE": 1.71}}}, {"defect": "Y as an interstitial, or on a site beside an interstitial Rh atom", "not_calculated": "The learned potential put this defect's forms, and any routes that it found, over 1 eV above another's."}], "result": {"in the perfect crystal": {"carried_in_r²SCAN_by": "Y in place of Rh, with one Rh vacancy", "activation_energy_eV": {"r²SCAN": 3.13, "PBEsol": 3.47, "RPBE": 2.9}}, "along [-101]": {"carried_in_r²SCAN_by": "Y in place of Rh, with one Rh vacancy", "activation_energy_eV": {"r²SCAN": 2.82, "PBEsol": 3.14, "RPBE": 2.61}}, "along [1-21]": {"carried_in_r²SCAN_by": "Y in place of Rh, with one Rh vacancy", "activation_energy_eV": {"r²SCAN": 2.82, "PBEsol": 3.14, "RPBE": 2.61}}, "segregation_energy_eV_negative_if_bound": {"r²SCAN": -0.25, "PBEsol": -0.29, "RPBE": -0.28}, "easiest_top_over_the_lowest_state_in_the_perfect_crystal_eV": {"r²SCAN": 2.58, "PBEsol": 2.85, "RPBE": 2.33}, "easiest_direction_less_the_perfect_crystal_eV": {"r²SCAN": -0.31, "PBEsol": -0.33, "RPBE": -0.29}, "agreement": "The methods agree on the sign. In r²SCAN, PBEsol and RPBE the activation energy is lower along the interface. They span 0.04 eV, or 12% of the largest.", "with_the_segregation_energy_counted": {"about": "That difference plus the segregation energy is the change in the activation energy of the flux of Y, while it's dilute and in equilibrium with the perfect crystal. A strongly bound one soon fills its sites, and then gains less.", "easiest_direction_less_the_perfect_crystal_eV": {"r²SCAN": -0.55, "PBEsol": -0.62, "RPBE": -0.57}, "agreement": "The methods agree on the sign. In r²SCAN, PBEsol and RPBE that flux has a lower activation energy along the interface. They span 0.07 eV, or 11% of the largest."}, "log10_rates": {"about": "The common logarithm of (kT/h) exp(−E/kT), per second, with that activation energy as E. The prefactor is assumed, and entropies and correlation are left out, so it may be off by a few powers of ten.", "at_100_C": {"easiest direction": {"r²SCAN": -25.2, "PBEsol": -29.5, "RPBE": -22.4, "spread": 7.1}, "perfect crystal": {"r²SCAN": -29.4, "PBEsol": -34.0, "RPBE": -26.3, "spread": 7.7}}, "at_400_C": {"easiest direction": {"r²SCAN": -8.0, "PBEsol": -10.4, "RPBE": -6.4, "spread": 4.0}, "perfect crystal": {"r²SCAN": -10.3, "PBEsol": -12.8, "RPBE": -8.6, "spread": 4.2}}}}, "structures": {"of": "Y in place of Rh, with one Rh vacancy, at the interface, relaxed in r²SCAN", "cell_A": [[10.7495, 0.0, 0.0], [-5.3747, 9.3093, 0.0], [5.3747, -3.1031, 22.6404]], "interface_at_z_A": 11.32, "symbols": "N N N N N N N N N N N N N Ti Ti Ti Ti Ti Ti Ti Ti Ti Ti Ti Ti Ti Rh Rh Rh Rh Rh Rh Rh Rh Rh Rh Rh Rh Rh Rh Rh Rh Ti Ti Ti Ti Ti Ti Ti Ti Ti Ti Ti Ti Ti N N N N N N N N N N N N N Ti Ti Ti Ti Ti Ti Ti Ti Ti Ti Ti Ti Ti N N N N N N N N N N N N N Ti Ti Ti Ti Ti Ti Ti Ti Ti Ti Ti Ti Ti Rh Rh Rh Rh Rh Rh Rh Rh Rh Rh Rh Rh Rh Rh Rh Rh Rh Rh Rh Rh Rh Rh Rh Rh Rh Rh Rh Rh Rh Rh Rh Rh Rh Rh Rh Rh Rh Rh Rh Rh Rh Rh Rh Rh Rh Rh Rh Rh Rh Rh Rh Rh Rh Rh Rh Rh Rh Rh Rh Rh Rh Rh Rh Rh Rh Rh Rh Rh Rh Rh Rh Rh Rh Rh Rh Rh Rh Rh Y", "lowest_form_A": [[9.93, 3.37, 18.46], [12.0, 1.18, 18.49], [2.04, 4.05, 18.47], [14.06, -0.97, 18.46], [4.16, 1.89, 18.52], [4.92, 4.77, 18.52], [-0.01, 6.21, 18.44], [6.21, -0.24, 18.47], [7.03, 2.67, 18.52], [7.85, 5.52, 18.47], [8.24, -2.38, 18.46], [9.1, 0.5, 18.49], [11.13, -1.67, 18.49], [8.7, 2.19, 19.66], [10.74, 0.0, 19.64], [11.54, 2.84, 19.67], [12.8, -2.11, 19.67], [2.91, 0.68, 19.66], [3.64, 3.53, 19.66], [9.51, 5.06, 19.66], [4.99, -1.45, 19.66], [5.87, 1.4, 19.66], [6.59, 4.39, 19.66], [1.61, 5.72, 19.66], [7.88, -0.72, 19.67], [4.5, 6.45, 19.66], [-0.01, 6.21, 21.76], [3.95, -0.75, 21.79], [2.63, 1.65, 21.8], [1.39, 3.95, 21.79], [2.73, 6.26, 21.79], [6.63, -0.76, 21.79], [5.28, 1.58, 21.92], [4.09, 3.95, 21.92], [5.47, 6.21, 21.8], [9.43, -0.79, 21.76], [8.0, 1.46, 21.8], [6.73, 3.8, 21.92], [8.09, 6.13, 21.79], [12.08, -0.73, 21.76], [10.71, 1.54, 21.76], [9.42, 3.81, 21.79], [7.4, 7.13, 12.4], [9.48, 4.91, 12.4], [4.86, -1.42, 12.38], [0.87, 2.84, 12.46], [1.68, 5.76, 12.22], [7.8, -0.69, 12.38], [2.85, 0.72, 12.4], [3.75, 3.62, 12.46], [4.55, 6.47, 12.37], [10.73, -0.01, 12.42], [5.74, 1.45, 12.41], [6.6, 4.26, 12.42], [8.66, 2.1, 12.4], [-1.68, 6.64, 13.54], [0.42, 4.54, 13.52], [1.2, 7.39, 13.5], [2.5, 2.38, 13.63], [3.27, 5.28, 13.55], [9.47, -1.18, 13.56], [4.52, 0.24, 13.59], [5.37, 3.1, 13.64], [6.17, 5.95, 13.59], [12.38, -0.5, 13.57], [7.41, 0.96, 13.6], [8.25, 3.79, 13.6], [10.34, 1.66, 13.59], [7.83, 5.48, 14.78], [9.91, 3.33, 14.79], [-0.01, 6.19, 14.72], [11.99, 1.17, 14.81], [2.06, 4.07, 14.77], [2.86, 6.92, 14.74], [3.29, -0.97, 14.78], [4.13, 1.9, 14.8], [4.94, 4.78, 14.79], [11.14, -1.68, 14.79], [6.18, -0.24, 14.77], [7.02, 2.63, 14.79], [9.08, 0.48, 14.8], [9.5, 5.01, 16.01], [11.58, 2.86, 16.03], [1.64, 5.73, 16.0], [2.89, 0.7, 16.04], [3.71, 3.58, 16.05], [4.52, 6.45, 16.03], [4.95, -1.44, 16.01], [5.78, 1.42, 16.05], [6.59, 4.3, 16.05], [12.8, -2.16, 16.03], [7.84, -0.72, 16.02], [8.68, 2.15, 16.04], [10.74, -0.0, 16.03], [8.26, 3.83, 17.29], [10.34, 1.68, 17.27], [0.41, 4.54, 17.27], [12.39, -0.49, 17.27], [2.47, 2.38, 17.29], [3.29, 5.25, 17.28], [9.09, 6.68, 17.27], [4.55, 0.23, 17.29], [5.36, 3.11, 17.32], [6.18, 5.97, 17.28], [6.6, -1.9, 17.26], [7.44, 0.97, 17.29], [9.49, -1.19, 17.26], [-4.02, 8.59, 1.42], [-0.02, 1.56, 1.42], [-1.38, 3.89, 1.45], [-2.68, 6.27, 1.44], [-1.32, 8.59, 1.44], [2.68, 1.58, 1.41], [1.31, 3.88, 1.44], [0.01, 6.22, 1.48], [1.39, 8.53, 1.44], [5.4, 1.57, 1.41], [4.03, 3.88, 1.4], [2.71, 6.19, 1.44], [4.06, 8.54, 1.42], [8.07, 1.55, 1.41], [6.72, 3.91, 1.4], [5.39, 6.24, 1.41], [-2.67, 7.81, 3.62], [1.35, 0.81, 3.6], [-0.0, 3.13, 3.63], [-1.36, 5.46, 3.61], [0.02, 7.79, 3.62], [4.05, 0.82, 3.61], [2.7, 3.13, 3.62], [1.36, 5.44, 3.62], [2.72, 7.77, 3.62], [6.73, 0.8, 3.61], [5.39, 3.13, 3.61], [4.07, 5.45, 3.59], [5.4, 7.79, 3.62], [9.42, 0.8, 3.62], [8.06, 3.12, 3.62], [6.73, 5.46, 3.61], [-1.34, 7.03, 5.77], [2.7, 0.04, 5.8], [1.36, 2.38, 5.84], [0.01, 4.69, 5.8], [1.38, 7.0, 5.78], [5.41, 0.04, 5.8], [4.04, 2.36, 5.81], [2.71, 4.68, 5.8], [4.07, 7.02, 5.78], [8.1, 0.04, 5.8], [6.74, 2.37, 5.81], [5.38, 4.69, 5.8], [6.73, 7.03, 5.81], [10.78, 0.05, 5.81], [9.44, 2.37, 5.82], [8.07, 4.7, 5.8], [-0.02, 6.34, 7.9], [4.08, -0.71, 7.99], [2.75, 1.56, 8.0], [2.76, 6.31, 7.92], [6.78, -0.72, 7.98], [5.41, 1.59, 8.01], [4.11, 3.88, 7.99], [5.39, 6.22, 8.01], [9.46, -0.74, 8.02], [8.08, 1.6, 8.02], [6.72, 3.93, 8.01], [8.08, 6.27, 7.98], [12.13, -0.72, 8.01], [10.75, 1.58, 8.02], [9.34, 3.93, 7.99], [0.18, 7.7, 10.16], [4.16, 0.73, 10.28], [2.7, 2.97, 10.44], [3.94, 5.35, 10.24], [2.77, 7.66, 10.23], [6.82, 0.77, 10.27], [5.38, 3.11, 10.32], [6.74, 5.5, 10.28], [5.43, 7.76, 10.3], [9.41, 0.7, 10.32], [8.03, 3.2, 10.28], [-1.24, 5.5, 10.15], [-2.59, 7.83, 10.26], [1.32, 0.79, 10.28], [-0.18, 3.02, 10.41], [1.35, 4.09, 8.4]], "top_of_the_easiest_route_A": [[9.93, 3.37, 18.46], [12.0, 1.18, 18.49], [2.04, 4.05, 18.47], [14.06, -0.97, 18.46], [4.16, 1.89, 18.52], [4.92, 4.77, 18.52], [-0.01, 6.21, 18.44], [6.21, -0.24, 18.47], [7.03, 2.67, 18.52], [7.85, 5.52, 18.47], [8.24, -2.38, 18.46], [9.1, 0.5, 18.49], [11.13, -1.67, 18.49], [8.7, 2.19, 19.66], [10.74, 0.0, 19.64], [11.54, 2.84, 19.67], [12.8, -2.11, 19.67], [2.91, 0.68, 19.66], [3.64, 3.53, 19.66], [9.51, 5.06, 19.66], [4.99, -1.45, 19.66], [5.87, 1.4, 19.66], [6.59, 4.39, 19.66], [1.61, 5.72, 19.66], [7.88, -0.72, 19.67], [4.5, 6.45, 19.66], [-0.01, 6.21, 21.76], [3.95, -0.75, 21.79], [2.63, 1.65, 21.8], [1.39, 3.95, 21.79], [2.73, 6.26, 21.79], [6.63, -0.76, 21.79], [5.28, 1.58, 21.92], [4.09, 3.95, 21.92], [5.47, 6.21, 21.8], [9.43, -0.79, 21.76], [8.0, 1.46, 21.8], [6.73, 3.8, 21.92], [8.09, 6.13, 21.79], [12.08, -0.73, 21.76], [10.71, 1.54, 21.76], [9.42, 3.81, 21.79], [7.39, 7.15, 12.42], [9.49, 4.95, 12.35], [4.87, -1.36, 12.4], [0.84, 2.88, 12.36], [1.69, 5.8, 12.41], [7.84, -0.65, 12.45], [2.84, 0.75, 12.38], [3.73, 3.61, 12.39], [4.54, 6.48, 12.42], [10.74, 0.0, 12.44], [5.75, 1.46, 12.38], [6.58, 4.29, 12.44], [8.68, 2.14, 12.48], [-1.68, 6.67, 13.53], [0.42, 4.56, 13.53], [1.19, 7.44, 13.55], [2.48, 2.4, 13.58], [3.3, 5.27, 13.59], [9.48, -1.17, 13.6], [4.51, 0.27, 13.59], [5.36, 3.11, 13.62], [6.17, 5.97, 13.61], [12.39, -0.48, 13.58], [7.41, 1.0, 13.62], [8.25, 3.83, 13.61], [10.36, 1.69, 13.58], [7.84, 5.5, 14.78], [9.93, 3.37, 14.78], [-0.02, 6.22, 14.74], [11.98, 1.21, 14.79], [2.06, 4.07, 14.76], [2.87, 6.94, 14.79], [3.28, -0.94, 14.78], [4.12, 1.92, 14.78], [4.93, 4.78, 14.8], [11.14, -1.67, 14.8], [6.18, -0.21, 14.78], [7.01, 2.65, 14.81], [9.09, 0.5, 14.82], [9.5, 5.03, 16.02], [11.58, 2.88, 16.03], [1.64, 5.74, 16.02], [2.89, 0.72, 16.04], [3.7, 3.59, 16.05], [4.52, 6.45, 16.04], [4.94, -1.43, 16.02], [5.77, 1.45, 16.05], [6.6, 4.31, 16.05], [12.8, -2.14, 16.03], [7.84, -0.7, 16.04], [8.68, 2.17, 16.04], [10.74, 0.01, 16.04], [8.26, 3.84, 17.29], [10.34, 1.69, 17.27], [0.41, 4.55, 17.27], [12.39, -0.48, 17.27], [2.48, 2.38, 17.28], [3.29, 5.25, 17.29], [9.08, 6.68, 17.27], [4.54, 0.24, 17.28], [5.36, 3.11, 17.32], [6.18, 5.98, 17.29], [6.6, -1.9, 17.28], [7.44, 0.97, 17.29], [9.49, -1.18, 17.27], [-4.03, 8.55, 1.41], [-0.02, 1.53, 1.4], [-1.38, 3.87, 1.44], [-2.68, 6.24, 1.44], [-1.33, 8.56, 1.44], [2.67, 1.55, 1.4], [1.31, 3.85, 1.43], [-0.01, 6.2, 1.48], [1.38, 8.51, 1.43], [5.4, 1.55, 1.4], [4.04, 3.86, 1.4], [2.7, 6.16, 1.45], [4.05, 8.5, 1.41], [8.07, 1.52, 1.4], [6.72, 3.89, 1.4], [5.4, 6.21, 1.41], [-2.68, 7.75, 3.62], [1.37, 0.78, 3.57], [0.0, 3.08, 3.59], [-1.35, 5.41, 3.64], [0.0, 7.75, 3.63], [4.04, 0.78, 3.6], [2.7, 3.1, 3.6], [1.35, 5.4, 3.62], [2.71, 7.72, 3.59], [6.7, 0.78, 3.57], [5.4, 3.1, 3.61], [4.06, 5.39, 3.59], [5.39, 7.74, 3.6], [9.41, 0.74, 3.58], [8.06, 3.08, 3.62], [6.73, 5.41, 3.62], [-1.35, 6.95, 5.8], [2.7, -0.02, 5.79], [1.4, 2.3, 5.76], [0.0, 4.61, 5.79], [1.36, 6.96, 5.79], [5.39, 0.0, 5.8], [4.08, 2.31, 5.8], [2.7, 4.64, 5.78], [4.03, 6.97, 5.79], [8.02, -0.03, 5.7], [6.79, 2.31, 5.86], [5.38, 4.65, 5.81], [6.7, 6.96, 5.81], [10.78, -0.03, 5.74], [9.48, 2.24, 5.73], [8.09, 4.59, 5.88], [-0.04, 6.1, 7.92], [4.04, -0.79, 7.99], [2.8, 1.52, 8.01], [1.34, 3.84, 7.94], [2.65, 6.14, 7.98], [6.6, -0.86, 7.94], [5.47, 1.53, 8.0], [4.02, 3.86, 7.99], [5.33, 6.22, 8.0], [6.59, 3.95, 8.04], [8.02, 6.21, 7.97], [12.14, -0.8, 8.0], [10.97, 1.56, 7.94], [8.71, 2.73, 8.04], [1.24, 5.32, 10.15], [0.03, 7.64, 10.17], [4.11, 0.72, 10.26], [2.61, 3.02, 10.26], [3.96, 5.37, 10.25], [2.66, 7.6, 10.37], [6.79, 0.72, 10.24], [5.34, 3.08, 10.29], [6.68, 5.49, 10.29], [5.41, 7.75, 10.38], [9.38, 0.82, 10.45], [7.95, 3.16, 10.46], [-1.41, 5.37, 10.01], [-2.65, 7.8, 10.27], [1.3, 0.75, 10.29], [-0.15, 3.1, 10.12], [9.24, -0.5, 8.1]]}, "run_times": ["search for forms and paths on the learned potential PET-MAD, 18 runs (107 to 187 atoms): 2 to 3,439 s each on 8 vCPUs (AMD EPYC, Intel Xeon).", "search for forms and paths on the learned potential PET-MAD, 2 runs (186 to 188 atoms): 4,314 to 13,860 s each on 16 vCPUs (AMD EPYC).", "force constants on the learned potential PET-MAD, from which DFT's optimiser starts, 20 runs (186 to 187 atoms): 60 to 328 s each on 8 vCPUs (AMD EPYC, Intel Xeon).", "r²SCAN relaxations of forms, paths and saddles in the DFT code, 24 runs (186 to 187 atoms): 16 to 134 s each on one H100.", "r²SCAN single point, with a search for lower electronic states, in the DFT code, 21 runs (107 to 187 atoms): 37 to 107 s each on one H100.", "PBEsol stresses of the perfect crystal, for its lattice, in the DFT code (1 atoms): 6 s on 16 vCPUs (AMD EPYC).", "PBEsol single point, with a search for lower electronic states, in the DFT code, 8 runs (107 to 187 atoms): 22 to 50 s each on one H100.", "RPBE stresses of the perfect crystal, for its lattice, in the DFT code (1 atoms): 5 s on 16 vCPUs (AMD EPYC).", "RPBE single point, with a search for lower electronic states, in the DFT code, 9 runs (107 to 187 atoms): 23 to 75 s each on one H100.", "r²SCAN single point, with a search for lower electronic states, in the DFT code (187 atoms): 116 s on one H200.", "PBEsol single point, with a search for lower electronic states, in the DFT code, 2 runs (108 to 187 atoms): 21 to 75 s each on one H200.", "r²SCAN relaxations of forms, paths and saddles in the DFT code, 5 runs (107 to 108 atoms): 282 to 793 s each on 8 vCPUs (AMD EPYC 9755).", "RPBE single point, with a search for lower electronic states, in the DFT code (108 atoms): 22 s on one H200."]}